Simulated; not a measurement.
{"series": "Competing phases: a (hkl) superlattice of anatase TiO₂ and SnO₂, with 1 and 1 planes of cations in turn, stress-free", "what_changes": "the layers' plane", "about": "These values are gathered from the members' own records, and the series may have further members that aren't given here. A pair of members is compared in the methods that have both. The methods disagree on it if two put it in opposite orders, each by more than any stated margin, and it's otherwise too close to tell if one is within that margin. Signs are counted likewise. A percentage is null where the mean size is within the margin. Agreement between methods doesn't show that they're right.", "quantities": [{"quantity": "its energy over the compounds into which it could split, in meV per formula unit", "methods_and_checks": ["DFT in VASP at 0 K, in small ordered cells, from structures that the learned potential PET-MAD proposed. Each functional has its own relaxations, but for HSE06, which is on the r²SCAN+rVV10 structures. For such cells it has no check against measurements."], "members": [{"member": "(001)", "r²SCAN+rVV10": 276.1, "PBEsol": 229.9, "LDA": 261.9, "HSE06": 224.4}, {"member": "(100)", "r²SCAN+rVV10": 235.3, "PBEsol": 190.7, "LDA": 219.0, "HSE06": 184.2}], "agreement": {"margin": 1.5, "all methods": {"on_each_member's_sign": {"agree": 2, "disagree": 0}, "on_each_pair's_order": {"agree": 1, "disagree": 0}}, "PBEsol against r²SCAN+rVV10": {"on_each_member's_sign": {"agree": 2, "disagree": 0}, "on_each_pair's_order": {"agree": 1, "disagree": 0}, "mean_difference": -45.4, "mean_absolute_difference_as_percent_of_the_mean_size": 17.8, "mean_absolute_difference_in_changes_between_members_as_percent_of_their_mean_size": 3.9}, "LDA against r²SCAN+rVV10": {"on_each_member's_sign": {"agree": 2, "disagree": 0}, "on_each_pair's_order": {"agree": 1, "disagree": 0}, "mean_difference": -15.3, "mean_absolute_difference_as_percent_of_the_mean_size": 6.0, "mean_absolute_difference_in_changes_between_members_as_percent_of_their_mean_size": 5.1}, "HSE06 against r²SCAN+rVV10": {"on_each_member's_sign": {"agree": 2, "disagree": 0}, "on_each_pair's_order": {"agree": 1, "disagree": 0}, "mean_difference": -51.4, "mean_absolute_difference_as_percent_of_the_mean_size": 20.1, "mean_absolute_difference_in_changes_between_members_as_percent_of_their_mean_size": 1.5}}}]}